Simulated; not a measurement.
{"formula": "EuAu2Cl8", "space_group": "I422", "property": "plasma frequency and Fermi velocity", "method": {"name": "r²SCAN+rVV10", "program": "The DFT code and BoltzTraP2 26.3.1", "known_error": "In our tests on 28 metals, its plasma frequencies missed the measured ones by 13% in the median and were mostly too high, most of all in the magnets Fe and FeSn, at 1.7 and 2.6 times the measured."}, "notes": ["BoltzTraP2 interpolated the bands from 108 irreducible k-points. The sums over the Fermi surface are at 300 K, without spin–orbit coupling. The plasma frequency is Drude's, unscreened. All electrons are taken to have one mean free path λ, which isn't calculated. Correlations that make electrons heavier are left out.", "These are the figures of the magnetic order that is given, and can change much with that order.", "The remaining notes are on the crystal's structure and ground state.", "r²SCAN can make the volume of a compound of divalent Eu 5% too small."], "caution": "Some of these results are doubtful; see the notes after them.", "structure": {"cell": {"a": 6.795, "c": 12.183}, "sites": [["Eu", "2a", 0, 0, 0], ["Au", "4d", 0, 0.5, 0.25], ["Cl", "16k", 0.1763, 0.3286, 0.8828]], "relaxed_in": "r²SCAN+rVV10", "starting_structure": "a guess, made by putting other elements into another crystal's structure, and relaxing or resizing it with learned potentials"}, "values": {"plasma_frequency_eV": 0.85, "rms_fermi_velocity_1e5_m_per_s": 1.04, "resistivity_times_mean_free_path_1e-16_ohm_m2": 117, "lowest_plasma_frequency_eV": 0.65, "highest_plasma_frequency_eV": 1.14, "resistivity_times_mean_free_path_along_best_axis_1e-16_ohm_m2": 83.3, "resistivity_times_mean_free_path_along_worst_axis_1e-16_ohm_m2": 147}, "ground_state": {"method": "r²SCAN+rVV10", "program": "dft", "energy_above_hull_meV_per_atom": 5, "magnetic_order": "antiferromagnetic"}, "notes_on_the_results": {"notes": ["The plasma frequency is 0.65 eV in the ab plane and 1.14 along c, with a root mean square of 0.85. On their own k-mesh, these sums have 0.65 states per eV and atom at the Fermi level.", "The resistivity times λ is 147 × 10⁻¹⁶ Ω m² in the ab plane and 83.3 along c, with a harmonic mean of 117.", "r²SCAN+rVV10 puts europium's filled 4f states too high, so the real crystal may be a semiconductor, with no Fermi surface.", "The remaining notes are on the crystal's structure and ground state.", "r²SCAN puts europium's filled 4f states too high, which often closes a gap. In that functional the crystal's electrons nearly fill whole bands, so the real one may well be a semiconductor.", "Spin–orbit coupling takes the ground state's density of states at the Fermi level from 0.55 to 0.81 per eV per atom. So large a change may come from a sharp peak, and is then unreliable.", "r²SCAN+rVV10 can choose the wrong magnetic order in a metal."]}, "run_times": {"this_property": ["r²SCAN+rVV10 single point with band energies, 5 runs (22 atoms, 150 k-points, spin-polarised): from 90 s (bands at 108 k-points) to 5.2 min (bands at 320 k-points) on 16 vCPUs (Intel Xeon), summing to 14 min.", "BoltzTraP2, band interpolation and Boltzmann transport, 3 runs (22 atoms, 18 bands): from 2 s (24 irreducible k-points) to 3 s (108 irreducible k-points) on 4 vCPUs (Intel Xeon), summing to 7 s.", "Together these used 3.7 vCPU-hours."]}}